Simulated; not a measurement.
{"material": "Cmcm ZrSi₂(010) on Fm-3m Rb₂PbCl₆(100)", "family": "metals on semiconductors and insulators", "design": {"substrate": "Rb2PbCl6", "film": "ZrSi2", "fit": 1}, "method": "One abrupt interface between two stoichiometric slabs in vacuum, at 0 K, with the film strained to the substrate. Indices are on the axes of each space group's standard setting. Each crystal was relaxed beforehand in r²SCAN+rVV10 in VASP. The learned potential PET-MAD ranked its faces and endings, and with D3 chose the arrangement, and but for magnetic metals and some other magnets set the film's thinning and inner displacements and each slab's far face, which DFT holds as they are. r²SCAN+rVV10 in our DFT code (PAW, 480 eV, dipole correction) relaxed up to 6 Å on each side of the interface, and the same atoms of each slab alone, for up to three pairs of endings. The values are those of the pair with the highest work of separation less the cost of its two cuts, which is the potential's less what the bare slabs gain in DFT. That pair's bare film is then compared, by its shape, with a table, made once beforehand, of the substrates that this library's calculations relaxed for the same cut of its face. Here the most like of them lies clearly above the lowest in a cell that tiles this one, of those with no more paired anions. So the film is also started from that lowest slab, strained to fit, and relaxed and run in the same way as the search's. It ends 0.32 J/m² lower, so the work of separation, the film's bare levels and the dipole are that film's. Band edges are those of the unstrained bulk crystals in HSE06, plus any spin–orbit shift, lined up by the atoms' potentials in each slab's middle, and followed to the interface along any field there. The spin–orbit shifts of Rb₂PbCl₆ are HSE06's own, on that build. They're how far the whole zone's edges move, against the mean potential, when the coupling is turned on.", "check_against_measurements": {"summary": "The barriers were compared with published measurements on 249 pairs, whatever face was measured and with a pair's two barriers related by its measured gap, and were 0.45 eV off for electrons and 0.53 for holes (root mean square), with the largest misses on wide gaps. Their differences between two substrates under one metal beat predicting none, though for electrons only narrowly without the gaps of over 5 eV, but those between two metals on one substrate didn't: they were 0.44 eV off against 0.38, though 70% of those measured at 0.2 eV or more had the right sign. The works were compared with those of 62 pairs, mostly from liquid drops on ceramics or glass and then raised by 28% (the median by which the solid metals' calculated surface energies exceed their liquids' measured surface tensions), and were 0.76 J/m² too high on average, most of all on nitrides, SiC and diamond, and their differences were worse than predicting none (1.04 against 0.54 J/m²). The dipole is unchecked. Where two metals' barriers were calculated to differ by 0.65 eV or more, the measured difference was typically a third of that, so a ranking of metals is the calculation's, and may not hold in real contacts. The 25 electron barriers that were calculated at 0.6 eV or less, with 1.5 eV or more for holes, were 0.5 eV too low on average. About a fifth of the library was added after this comparison: most of its magnets, ordered alloys and semimetals, every crystal of over 24 atoms, and those with Pr, Nd or a noble gas. Eleven electron barriers with those metals, seven of them Cr's, were then 0.77 eV off, or 0.43 without Cr on BN, which was 2.2 eV too low. Three more were stopped unfinished.", "properties": {"electron barrier": {"bar": "missed, with an error in a change of substrate of 0.63 eV, against a bar of 0.40 and 1.31 for predicting no change", "least_change_taken_as_resolved": "0.65 eV"}, "hole barrier": {"bar": "missed, with an error in a change of substrate of 0.80 eV, against a bar of 0.40 and 1.71 for predicting no change", "least_change_taken_as_resolved": "0.8 eV"}}, "failed": {"a barrier's change between two metals on one substrate": "an error of 0.44 eV, against a bar of 0.40 and 0.38 for predicting no change", "work of separation": "an error in a change of 1.04 J/m², against a bar of 0.45 and 0.54 for predicting no change"}}, "known_limit": "Against measurements of liquid metals on crystals with a gap, this method's works of separation did worse than predicting no change. They are those of ideal, clean faces, and can be many times the measured ones, above all on diamond, SiC and nitrides. Our DFT code often warns that a k-mesh, which is shifted off Γ, lacks the crystal's symmetry. For 107 bulk crystals with that warning, the HSE06 gaps were within 0.1 eV of VASP's. Its effect on the slabs is untested.", "warnings": ["Nothing tests how far the two crystals would react in time, or whether this interface could be grown. Other faces, endings or oxygen contents can give very different values."], "caution": "Some of these results are doubtful; see the notes after them.", "substrate": {"formula": "Rb2PbCl6", "space_group": "Fm-3m", "lattice_lengths_A": [10.141, 10.141, 10.141], "face": "(100)", "cells_in_the_ending": 1, "outer_planes_before_relaxing": "RbCl, PbCl₄ at 2.5 Å (the cut goes through a plane of Rb₂Cl₂, and leaves it partly filled, with RbCl)", "on_the_relaxed_bare_face": "each element's outermost atom lies at a depth of 0.0 Å for Cl, 0.5 Å for Rb and 2.6 Å for Pb", "hse06_gap_eV": 2.29, "r2scan_rvv10_gap_without_spin_orbit_coupling_eV": 1.46, "spin_orbit_coupling_included": true, "bare_ionisation_energy_eV": 6.91, "bare_electron_affinity_eV": 4.62}, "film": {"formula": "ZrSi2", "space_group": "Cmcm", "lattice_lengths_A": [3.682, 14.811, 3.664], "face": "(010)", "cells_in_the_ending": 1, "outer_planes_before_relaxing": "Zr, Si at 0.8 Å, Si at 2.3 Å", "on_the_relaxed_bare_face": "each element's outermost atom lies at a depth of 0.0 Å for Si and 0.9 Å for Zr", "note": "The lattice lengths are the unstrained crystal's, and the bare levels the strained film's.", "bare_work_function_eV": 4.68}, "fit": "4 cells of ZrSi₂(010) on 1 of Rb₂PbCl₆(100), with [001] along [011], in 51.4 Å² and 93 atoms; the film is strained by −2.1% and −2.6% in the plane and +2.1% along its normal", "values": {"electron_barrier_eV": null, "hole_barrier_eV": null, "work_of_separation_J_per_m2": 0.42, "shortest_distance_across_A": 2.42, "interface_dipole_eV": null}, "standard_errors": {}, "definitions": {"electron_barrier_eV": "The substrate's conduction edge less the Fermi level.", "hole_barrier_eV": "The Fermi level less the substrate's valence edge.", "work_of_separation_J_per_m2": "The energy to part the interface into two relaxed slabs, with the film still strained.", "shortest_distance_across_A": "The shortest distance between an atom of the substrate and one of the film.", "interface_dipole_eV": "How far joining raises the film's levels against the substrate's, from where a common vacuum level puts them."}, "search": ["the learned potential PET-MAD, with D3's dispersion, relaxed 32 placings of 3 pairs of endings, and has a work of separation of 0.68 J/m² for this one, against its own bare slabs", "Rb₂PbCl₆ ends, before relaxing and in one cell of its face, in RbCl, PbCl₄ at 2.5 Å (the cut goes through a plane of Rb₂Cl₂, and leaves it partly filled, with RbCl)", "ZrSi₂ ends, before relaxing and in one cell of its face, in Zr, Si at 0.8 Å, Si at 2.3 Å"], "other_endings": null, "bonding": "shortest distance across 2.42 Å (Zr–Cl, the film's atom first); contacts within 1.17 times their covalent radii and 0.7 Å of both atoms' shortest: Zr–Cl 1.9 per nm² at 2.42 Å, Zr–Rb 1.9 per nm² at 3.99 Å", "structure": {"cell_A": [[7.171, 0.0, 0.0], [0.0, 7.171, 0.0], [0.0, 0.0, 56.0]], "symbols": "Rb Cl Pb Cl Cl Cl Cl Cl Rb Rb Cl Pb Cl Cl Cl Cl Cl Rb Rb Cl Pb Cl Cl Cl Cl Cl Rb Rb Cl Pb Cl Cl Cl Cl Cl Rb Rb Cl Pb Cl Cl Cl Cl Cl Rb Si Si Zr Si Si Zr Si Si Zr Si Si Zr Si Si Zr Si Si Zr Si Si Zr Si Si Zr Si Si Zr Si Si Zr Si Si Zr Si Si Zr Si Si Zr Si Si Zr Si Si Zr Si Si Zr", "substrate_atoms": 45, "positions_from_the_learned_potential_A": [[7.16, 3.58, 7.79], [7.17, 7.16, 7.25], [0.0, 7.16, 9.81], [5.39, 1.79, 9.86], [1.78, 5.36, 9.85], [5.39, 5.36, 9.86], [1.78, 1.79, 9.85], [0.01, 7.17, 12.35], [3.59, 7.17, 12.37], [0.0, 3.58, 12.46], [3.58, 3.58, 12.41], [3.59, 3.59, 14.96], [1.79, 5.38, 14.96], [5.38, 1.79, 14.96], [1.79, 1.79, 14.96], [5.38, 5.38, 14.96], [3.59, 3.59, 17.49], [0.0, 3.59, 17.49], [3.59, 0.0, 17.49], [0.0, 0.0, 17.49], [0.0, 0.0, 20.03], [5.38, 1.79, 20.03], [1.79, 5.38, 20.03], [5.38, 5.38, 20.03], [1.79, 1.79, 20.03], [0.0, 0.0, 22.56], [3.59, 0.0, 22.56], [0.0, 3.59, 22.56], [3.59, 3.59, 22.56], [3.59, 3.59, 25.1], [1.79, 5.38, 25.1], [5.38, 1.79, 25.1], [1.79, 1.79, 25.1], [5.38, 5.38, 25.1], [3.6, 3.61, 27.65], [7.17, 3.56, 27.53], [3.56, 7.16, 27.64], [7.09, 7.11, 27.58], [7.14, 0.01, 30.1], [5.32, 1.87, 30.3], [1.82, 5.33, 30.28], [5.28, 5.39, 30.5], [1.85, 1.82, 30.22], [0.27, 0.18, 33.41], [0.04, 3.56, 32.13], [3.93, 2.06, 48.75], [2.14, 0.26, 48.75], [2.14, 2.06, 46.54], [3.93, 0.26, 45.76], [2.14, 3.85, 44.2], [3.93, 2.06, 43.35], [3.93, 3.85, 41.19], [2.14, 2.06, 41.19], [2.14, 0.26, 39.05], [3.93, 2.04, 38.11], [2.13, 2.04, 36.49], [3.93, 3.85, 36.03], [3.93, 5.64, 48.75], [2.14, 3.85, 48.75], [2.14, 5.64, 46.54], [3.93, 3.85, 45.76], [2.14, 0.26, 44.2], [3.93, 5.64, 43.35], [3.93, 0.26, 41.19], [2.14, 5.64, 41.19], [2.14, 3.84, 39.05], [3.93, 5.65, 38.13], [2.14, 5.65, 36.52], [3.93, 0.26, 35.97], [0.35, 2.06, 48.75], [5.72, 0.26, 48.75], [5.72, 2.06, 46.54], [0.35, 0.26, 45.76], [5.72, 3.85, 44.2], [0.34, 2.06, 43.35], [0.35, 3.85, 41.19], [5.72, 2.06, 41.19], [5.72, 0.26, 39.05], [0.34, 2.04, 38.12], [5.72, 2.05, 36.49], [0.34, 3.85, 36.06], [0.35, 5.64, 48.75], [5.72, 3.85, 48.75], [5.72, 5.64, 46.54], [0.35, 3.85, 45.76], [5.72, 0.26, 44.2], [0.34, 5.64, 43.35], [0.35, 0.26, 41.19], [5.72, 5.64, 41.19], [5.72, 3.84, 39.05], [0.35, 5.66, 38.14], [5.72, 5.64, 36.53], [0.34, 0.25, 35.84]], "relaxed_positions_A": [[7.16, 3.58, 7.79], [7.17, 7.16, 7.25], [0.0, 7.16, 9.81], [5.39, 1.79, 9.86], [1.78, 5.36, 9.85], [5.39, 5.36, 9.86], [1.78, 1.79, 9.85], [0.01, 7.17, 12.35], [3.59, 7.17, 12.37], [0.0, 3.58, 12.46], [3.58, 3.58, 12.41], [3.59, 3.59, 14.96], [1.79, 5.38, 14.96], [5.38, 1.79, 14.96], [1.79, 1.79, 14.96], [5.38, 5.38, 14.96], [3.59, 3.59, 17.49], [0.0, 3.59, 17.49], [3.59, 0.0, 17.49], [0.0, 0.0, 17.49], [0.0, 0.0, 20.03], [5.38, 1.79, 20.03], [1.79, 5.38, 20.03], [5.38, 5.38, 20.03], [1.79, 1.79, 20.03], [0.0, 0.0, 22.56], [3.59, 0.0, 22.56], [0.0, 3.59, 22.56], [3.59, 3.59, 22.56], [3.59, 3.59, 25.1], [1.79, 5.38, 25.1], [5.38, 1.79, 25.1], [1.79, 1.79, 25.1], [5.38, 5.38, 25.1], [3.61, 3.6, 27.64], [7.17, 3.55, 27.58], [3.55, 7.16, 27.7], [7.06, 7.09, 27.57], [7.14, -0.02, 30.1], [5.33, 1.88, 30.29], [1.82, 5.3, 30.23], [5.26, 5.39, 30.6], [1.87, 1.8, 30.19], [0.28, 0.17, 33.34], [0.1, 3.51, 32.13], [3.93, 2.07, 48.76], [2.13, 0.27, 48.76], [2.14, 2.07, 46.55], [3.93, 0.27, 45.77], [2.13, 3.86, 44.21], [3.93, 2.07, 43.36], [3.93, 3.86, 41.2], [2.13, 2.07, 41.2], [2.12, 0.28, 39.04], [3.93, 2.04, 38.08], [2.13, 2.05, 36.44], [3.92, 3.87, 36.06], [3.93, 5.65, 48.76], [2.13, 3.86, 48.76], [2.14, 5.65, 46.55], [3.93, 3.86, 45.77], [2.13, 0.27, 44.21], [3.93, 5.65, 43.36], [3.93, 0.27, 41.2], [2.13, 5.65, 41.2], [2.14, 3.85, 39.03], [3.93, 5.67, 38.13], [2.14, 5.67, 36.52], [3.93, 0.27, 35.94], [0.35, 2.07, 48.76], [5.72, 0.27, 48.76], [5.72, 2.07, 46.55], [0.34, 0.27, 45.77], [5.72, 3.86, 44.21], [0.34, 2.07, 43.36], [0.34, 3.86, 41.2], [5.72, 2.07, 41.2], [5.73, 0.28, 39.03], [0.34, 2.05, 38.09], [5.72, 2.06, 36.45], [0.34, 3.87, 36.1], [0.35, 5.65, 48.76], [5.72, 3.86, 48.76], [5.72, 5.65, 46.55], [0.34, 3.86, 45.77], [5.72, 0.27, 44.21], [0.34, 5.65, 43.36], [0.34, 0.27, 41.2], [5.72, 5.65, 41.2], [5.71, 3.85, 39.03], [0.34, 5.66, 38.12], [5.72, 5.67, 36.52], [0.34, 0.26, 35.76]], "largest_force_eV_per_A": 0.063}, "notes_on_the_results": {"warnings": ["Rb₂PbCl₆'s bare levels, and so the dipole, are those of its partly filled plane, and may be far from a real surface's. So may the line-up, where the crystals hardly bond.", "Alone, the slab of ZrSi₂ has rearranged, moving an atom of Si by 1.6 Å. Its bare levels are that slab's, and the work is measured against it.", "The joined cell is the search's own, and wasn't started again from the lower bare film, so it may not be the lowest. A lower one would have a higher work, and could have another line-up and dipole.", "The comparison with measurements had each search's own bare slabs and joined cell, so it doesn't test a work that is found this way.", "The comparison with measurements had no search of the whole zone, and took every spin–orbit shift from r²SCAN, so it doesn't test how the edges of Rb₂PbCl₆ are found here."], "why_null": "Values of electron_barrier_eV, hole_barrier_eV, interface_dipole_eV and other_endings that aren't known to be sound are left out."}, "run_times": ["structure search with the learned potential PET-MAD and D3 (93 atoms): 191 s on 16 vCPUs (AMD EPYC).", "r²SCAN+rVV10 potentials and edges of a bulk crystal in our DFT code (9 atoms): 5 s on 16 vCPUs (AMD EPYC).", "HSE06 band edges of a bulk crystal in our DFT code (9 atoms): 6 s on 16 vCPUs (AMD EPYC).", "r²SCAN+rVV10 relaxation of a slab in our DFT code, 7 runs (45 to 93 atoms): 34 to 205 s each on 16 vCPUs (AMD EPYC, Intel Xeon).", "r²SCAN+rVV10 single point of a slab in our DFT code, 7 runs (45 to 93 atoms): 21 to 279 s each on 16 vCPUs (AMD EPYC, Intel Xeon).", "r²SCAN+rVV10 relaxation of the film that starts from the table's slab in our DFT code (48 atoms): 117 s on 16 vCPUs (Intel Xeon).", "r²SCAN+rVV10 single point of the film that starts from the table's slab in our DFT code (48 atoms): 145 s on 16 vCPUs (Intel Xeon).", "HSE06 band edges of Rb₂PbCl₆, at listed points and over the zone, in our DFT code (9 atoms): 14 s on 16 vCPUs (AMD EPYC).", "HSE06 band edges of Rb₂PbCl₆ over the zone, without and with spin–orbit coupling, each started from r²SCAN, in our DFT code (9 atoms): 57 s on 16 vCPUs (Intel Xeon)."]}